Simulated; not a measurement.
{"formula": "La2Ni3AlSn4", "space_group": "P-4m2", "property": "orbital make-up of the electronic states", "method": {"name": "r²SCAN, with Löwdin's projections of the states", "program": "our DFT code", "known_error": "In our tests on 61 crystals, our DFT code and VASP agreed within 0.05 eV on a centre and 1 point on a share nine times in ten, but another choice of orbitals often changes a share by 10 to 60% of itself, and typically moves a centre by 0.1 eV, or by 0.3 for an early metal's d and 0.7 for a metal's p."}, "notes": ["Our DFT code projects the states on free atoms' orbitals, made orthogonal by Löwdin's method, and our own script averages over energy, so counts and shares are approximate.", "A shell's centre is the mean energy of the middle 80% of its filled states, over all its element's atoms, and its marks are the means around their 10% and 90% points. Its count includes its share of the bonds, so a formally empty shell has one too.", "Energies are from the Fermi level, and states are counted down to −12 eV, or −17 for La 5d, Al 3p, Sn 5s and Sn 5p. A shell may have gaps between its marks, so its centre is a mean and needn't be a level. Weight in a distant band can pull a mark far out, and the centre too.", "Densities of states are of both spins, and are converged to about 5%, except beside narrow peaks and in dips. Those at the Fermi level are averaged over about 0.1 eV, so beside a steep edge they take in its tail.", "The rest of the states lies in shells that aren't named, such as most elements' outer s, or in no orbital, as between the atoms. Most metals' empty p shells aren't projected on, so their neighbours' counts and shares take in part of that weight.", "The d shell of La is wide enough to take in part of the neighbours' states, so its weight in the filled states and at the Fermi level can be too high.", "The f shell of La is empty in the free atom, so its count is mixed in from other states, and its weight in the filled states and at the Fermi level depends much on the projection.", "These states are calculated without spin–orbit coupling, which would split Sn 5p."], "structure": {"cell": {"a": 4.418, "c": 10.777}, "sites": [["La", "2g", 0, 0.5, 0.2554], ["Ni", "1a", 0, 0, 0], ["Ni", "2g", 0, 0.5, 0.6227], ["Al", "1b", 0.5, 0.5, 0], ["Sn", "1c", 0.5, 0.5, 0.5], ["Sn", "1d", 0, 0, 0.5], ["Sn", "2g", 0, 0.5, 0.8569]], "relaxed_in": "r²SCAN", "starting_structure": "a guess, made by putting other elements into a known structure and scaling its cell"}, "values": {"filled_shells": {"La 5d": {"electrons_per_atom": 2.3, "centre_eV": -2.42, "lower_mark_eV": -7.1, "upper_mark_eV": -0.4}, "La 4f": {"electrons_per_atom": 0.2, "centre_eV": -1.58, "lower_mark_eV": -4.5, "upper_mark_eV": -0.2}, "Ni 3d": {"electrons_per_atom": 8.9, "centre_eV": -1.74, "lower_mark_eV": -2.9, "upper_mark_eV": -0.9}, "Al 3p": {"electrons_per_atom": 2.1, "centre_eV": -3.93, "lower_mark_eV": -8.3, "upper_mark_eV": -1.0}, "Sn 5s": {"electrons_per_atom": 1.3, "centre_eV": -7.89, "lower_mark_eV": -9.9, "upper_mark_eV": -3.7}, "Sn 5p": {"electrons_per_atom": 2.9, "centre_eV": -3.09, "lower_mark_eV": -6.3, "upper_mark_eV": -0.8}}, "states_at_the_fermi_level_per_eV_per_atom": 0.43, "mean_states_per_eV_per_atom_in_ranges_from_the_fermi_level": {"−1.5 to 0 eV": 0.96, "−0.3 to 0 eV": 0.45, "0 to 0.3 eV": 0.42, "0 to 1.5 eV": 0.37}, "shares_at_the_fermi_level_percent": {"Ni 3d": 32, "La 5d": 26, "Sn 5p": 24, "La 4f": 4, "Al 3p": 3, "Sn 5s": 3, "the rest": 8}, "states_at_the_fermi_level_per_eV_per_atom_of_its_element": {"La 5d": 0.56, "La 4f": 0.088, "Ni 3d": 0.47, "Al 3p": 0.13, "Sn 5s": 0.029, "Sn 5p": 0.26}}, "ground_state": {"method": "r²SCAN", "program": "our DFT code", "energy_above_hull_meV_per_atom": 126, "magnetic_order": "none"}, "notes_on_the_results": {"notes": ["Within 1.5 eV of the Fermi level the density of states, per eV and atom and averaged over about 0.1 eV, is highest (1.72) at −1.25 eV. It stays above half of that from −1.98 to −0.78 eV, which reaches beyond those 1.5 eV. Within 1.5 eV of the Fermi level it is lowest (0.22) at +0.85 eV."]}, "run_times": {"this_property": ["Our DFT code, r²SCAN single point with density of states (10 atoms, 256 k-points, 1,350-point k-mesh for the density of states): 37 s on 16 vCPUs (AMD EPYC)."]}}